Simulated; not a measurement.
{"material": "I4/mmm Gd₂BiO₂(103) on F-43m ZnTe(110)", "family": "metals on semiconductors and insulators", "design": {"substrate": "ZnTe", "film": "Gd2BiO2", "fit": 1}, "method": "One abrupt interface between two stoichiometric slabs in vacuum, at 0 K, with the film strained to the substrate. Indices are on the axes of each space group's standard setting. Each crystal was relaxed beforehand in r²SCAN+rVV10 in VASP. The learned potential PET-MAD ranked its faces and endings, and with D3 chose the arrangement, and but for magnetic metals and some other magnets set the film's thinning and inner displacements and each slab's far face, which DFT holds as they are. r²SCAN+rVV10 in our DFT code (PAW, 480 eV, dipole correction) relaxed up to 6 Å on each side of the interface, and the same atoms of each slab alone, for up to three pairs of endings. The values are those of the pair with the highest work of separation less the cost of its two cuts, which is the potential's less what the bare slabs gain in DFT. Band edges are those of the unstrained bulk crystals in HSE06, plus any spin–orbit shift from r²SCAN in VASP, lined up by the atoms' potentials in each slab's middle, and followed to the interface along any field there.", "check_against_measurements": {"summary": "The barriers were compared with published measurements on 249 pairs, whatever face was measured and with a pair's two barriers related by its measured gap, and were 0.45 eV off for electrons and 0.53 for holes (root mean square), with the largest misses on wide gaps. Their differences between two substrates under one metal beat predicting none, though for electrons only narrowly without the gaps of over 5 eV, but those between two metals on one substrate didn't: they were 0.44 eV off against 0.38, though 70% of those measured at 0.2 eV or more had the right sign. The works were compared with those of 62 pairs, mostly from liquid drops on ceramics or glass and then raised by 28% (the median by which the solid metals' calculated surface energies exceed their liquids' measured surface tensions), and were 0.76 J/m² too high on average, most of all on nitrides, SiC and diamond, and their differences were worse than predicting none (1.04 against 0.54 J/m²). The dipole is unchecked. Where two metals' barriers were calculated to differ by 0.65 eV or more, the measured difference was typically a third of that, so a ranking of metals is the calculation's, and may not hold in real contacts. The 25 electron barriers that were calculated at 0.6 eV or less, with 1.5 eV or more for holes, were 0.5 eV too low on average. About a fifth of the library was added after this comparison: most of its magnets, ordered alloys and semimetals, every crystal of over 24 atoms, and those with Pr, Nd or a noble gas. Eleven electron barriers with those metals, seven of them Cr's, were then 0.77 eV off, or 0.43 without Cr on BN, which was 2.2 eV too low. Three more were stopped unfinished.", "properties": {"electron barrier": {"bar": "missed, with an error in a change of substrate of 0.63 eV, against a bar of 0.40 and 1.31 for predicting no change", "least_change_taken_as_resolved": "0.65 eV"}, "hole barrier": {"bar": "missed, with an error in a change of substrate of 0.80 eV, against a bar of 0.40 and 1.71 for predicting no change", "least_change_taken_as_resolved": "0.8 eV"}}, "failed": {"a barrier's change between two metals on one substrate": "an error of 0.44 eV, against a bar of 0.40 and 0.38 for predicting no change", "work of separation": "an error in a change of 1.04 J/m², against a bar of 0.45 and 0.54 for predicting no change"}}, "known_limit": "Against measurements of liquid metals on crystals with a gap, this method's works of separation did worse than predicting no change. They are those of ideal, clean faces, and can be many times the measured ones, above all on diamond, SiC and nitrides. Where our DFT code holds a lanthanide's 4f shell in the core, it uses pslibrary's PAW files with an added f projector. That projector was set by agreement with VASP, so a repeat in VASP isn't wholly independent. Our DFT code often warns that a k-mesh, which is shifted off Γ, lacks the crystal's symmetry. For 107 bulk crystals with that warning, the HSE06 gaps were within 0.1 eV of VASP's. Its effect on the slabs is untested.", "warnings": ["The 4f electrons of Gd are held in the core, as for a trivalent atom, by pslibrary's PAW files with an added f projector that was set by agreement with VASP.", "Nothing tests how far the two crystals would react in time, or whether this interface could be grown. Other faces, endings or oxygen contents can give very different values."], "caution": "Some of these results are doubtful; see the notes after them.", "substrate": {"formula": "ZnTe", "space_group": "F-43m", "lattice_lengths_A": [6.085, 6.085, 6.085], "face": "(110)", "cells_in_the_ending": 1, "outer_planes_before_relaxing": "ZnTe, ZnTe at 2.2 Å", "on_the_relaxed_bare_face": "each element's outermost atom lies at a depth of 0.0 Å for Te and 0.7 Å for Zn", "hse06_gap_eV": 2.03, "r2scan_rvv10_gap_without_spin_orbit_coupling_eV": 1.83, "spin_orbit_coupling_included": true, "bare_ionisation_energy_eV": 5.37, "bare_electron_affinity_eV": 3.34}, "film": {"formula": "Gd2BiO2", "space_group": "I4/mmm", "lattice_lengths_A": [3.882, 3.882, 13.511], "face": "(103)", "cells_in_the_ending": 1, "outer_planes_before_relaxing": "O, Gd₂Bi at 0.7 Å, O at 1.5 Å, O at 2.9 Å", "on_the_relaxed_bare_face": "each element's outermost atom lies at a depth of 0.0 Å for O, 0.6 Å for Gd and 0.7 Å for Bi", "note": "The lattice lengths are the unstrained crystal's, and the bare levels the strained film's.", "bare_work_function_eV": 3.63}, "fit": "3 cells of Gd₂BiO₂(103) on 4 of ZnTe(110), with [33-1] along [1-1-1], in 104.7 Å² and 132 atoms; the film is strained by +4.5% and −3.5% in the plane and −0.8% along its normal", "values": {"electron_barrier_eV": 1.45, "hole_barrier_eV": 0.59, "work_of_separation_J_per_m2": 0.73, "shortest_distance_across_A": 2.03, "interface_dipole_eV": -1.15}, "standard_errors": {}, "definitions": {"electron_barrier_eV": "The substrate's conduction edge less the Fermi level.", "hole_barrier_eV": "The Fermi level less the substrate's valence edge.", "work_of_separation_J_per_m2": "The energy to part the interface into two relaxed slabs, with the film still strained.", "shortest_distance_across_A": "The shortest distance between an atom of the substrate and one of the film.", "interface_dipole_eV": "How far joining raises the film's levels against the substrate's, from where a common vacuum level puts them."}, "search": ["the learned potential PET-MAD, with D3's dispersion, relaxed 32 placings, and has a work of separation of 0.78 J/m² for this one", "ZnTe ends, before relaxing and in one cell of its face, in ZnTe, ZnTe at 2.2 Å", "Gd₂BiO₂ ends, before relaxing and in one cell of its face, in O, Gd₂Bi at 0.7 Å, O at 1.5 Å, O at 2.9 Å", "the potential has no spin, and was given Y in place of Gd"], "other_endings": [], "bonding": "shortest distance across 2.03 Å (O–Zn, the film's atom first); contacts within 1.17 times their covalent radii and 0.7 Å of both atoms' shortest: O–Zn 1.9 per nm² at 2.03–2.09 Å, Bi–Zn 1.9 per nm² at 2.78–2.80 Å, Gd–Te 4.8 per nm² at 3.08–3.59 Å", "structure": {"cell_A": [[8.606, 6.085, 0.0], [-8.606, 6.085, 0.0], [0.0, 0.0, 43.2]], "symbols": "Zn Te Zn Te Zn Te Zn Te Zn Te Zn Te Zn Te Zn Te Zn Te Zn Te Zn Te Zn Te Zn Te Zn Te Zn Te Zn Te Zn Te Zn Te Zn Te Zn Te Zn Te Zn Te Zn Te Zn Te Zn Te Zn Te Zn Te Zn Te Zn Te Zn Te Zn Te Zn Te Zn Te Zn Te Zn Te Zn Te O Gd Bi Gd O O Gd Bi Gd O O Gd Bi Gd O O Gd Bi Gd O O Gd Bi Gd O O Gd Bi Gd O O Gd Bi Gd O O Gd Bi Gd O O Gd Bi Gd O O Gd Bi Gd O O Gd Bi Gd O O Gd Bi Gd O", "substrate_atoms": 72, "positions_from_the_learned_potential_A": [[-4.31, 5.62, 7.57], [-2.15, 10.49, 6.84], [-2.15, 9.14, 9.1], [-4.31, 7.61, 9.21], [4.3, 6.07, 11.35], [-2.15, 10.63, 11.31], [-2.15, 9.13, 13.48], [-4.3, 7.61, 13.48], [-4.3, 6.09, 15.63], [-2.15, 10.65, 15.63], [-2.15, 9.13, 17.78], [-4.3, 7.61, 17.78], [-4.32, 6.17, 20.01], [6.45, 4.56, 19.93], [-2.21, 9.1, 22.06], [-4.32, 7.55, 22.3], [-4.3, 5.48, 24.11], [6.48, 4.68, 24.09], [-0.01, 11.7, 7.57], [2.15, 4.4, 6.84], [2.15, 3.06, 9.1], [-0.0, 1.53, 9.21], [0.0, 6.07, 11.35], [2.15, 4.55, 11.31], [2.15, 3.04, 13.48], [0.0, 1.52, 13.48], [0.0, 0.0, 15.63], [2.15, 4.56, 15.63], [2.15, 3.04, 17.78], [-0.0, 1.52, 17.78], [0.0, 0.01, 19.95], [2.17, 4.55, 19.95], [2.2, 3.11, 22.16], [0.09, 1.53, 22.12], [-0.07, 0.21, 24.45], [2.16, 4.78, 24.29], [-0.01, 5.62, 7.57], [2.15, 10.49, 6.84], [2.15, 9.14, 9.1], [-0.0, 7.61, 9.21], [0.0, 12.16, 11.35], [2.15, 10.63, 11.31], [2.15, 9.13, 13.48], [0.0, 7.61, 13.48], [0.0, 6.09, 15.63], [2.15, 10.65, 15.63], [2.15, 9.13, 17.78], [0.0, 7.61, 17.78], [0.02, 6.06, 19.9], [-6.45, 4.61, 19.88], [2.07, 9.07, 21.91], [-0.07, 7.59, 22.02], [-0.08, 6.25, 24.32], [1.92, 10.5, 24.11], [4.3, 5.62, 7.57], [-2.15, 4.4, 6.84], [-2.15, 3.06, 9.1], [4.3, 7.61, 9.21], [-4.3, 6.07, 11.35], [-2.15, 4.55, 11.31], [-2.15, 3.04, 13.48], [4.3, 7.61, 13.48], [4.3, 6.09, 15.63], [-2.15, 4.56, 15.63], [-2.15, 3.04, 17.78], [4.3, 7.61, 17.78], [4.3, 6.07, 19.91], [-2.17, 4.63, 19.84], [-2.07, 2.98, 21.83], [4.3, 7.69, 21.98], [4.42, 6.31, 24.16], [-1.98, 4.34, 24.01], [-3.85, 5.16, 36.36], [-1.83, 5.16, 35.53], [1.18, 11.24, 35.53], [-4.63, 7.2, 35.73], [-2.59, 7.19, 34.97], [-1.56, 5.16, 33.4], [0.55, 1.1, 32.73], [-5.12, 5.14, 32.68], [-2.33, 7.18, 32.72], [-0.25, 11.25, 32.07], [0.86, 1.09, 30.55], [-5.68, 7.17, 29.86], [-2.82, 5.14, 29.88], [0.06, 11.26, 29.9], [-6.47, 5.12, 29.16], [-5.42, 7.17, 27.67], [-3.32, 7.19, 27.08], [-0.68, 5.13, 27.41], [-6.13, 5.18, 27.01], [-4.1, 5.31, 26.2], [-3.85, 9.22, 36.36], [-1.83, 9.22, 35.53], [1.18, 3.12, 35.53], [3.98, 5.17, 35.73], [6.02, 5.16, 34.97], [-1.56, 9.21, 33.4], [0.55, 5.16, 32.73], [3.49, 3.11, 32.68], [6.28, 5.16, 32.72], [-0.25, 3.13, 32.07], [0.91, 5.16, 30.58], [2.98, 5.17, 29.85], [-2.93, 9.2, 30.05], [0.1, 3.13, 29.9], [2.18, 3.14, 29.19], [3.32, 5.17, 27.64], [5.39, 5.07, 26.94], [-0.36, 8.08, 26.42], [2.53, 3.13, 27.03], [-3.98, 9.16, 26.51], [4.76, 7.19, 36.36], [6.77, 7.19, 35.53], [1.18, 7.18, 35.53], [3.98, 9.22, 35.73], [-2.59, 3.13, 34.97], [-1.56, 1.1, 33.4], [0.55, 9.22, 32.73], [3.49, 7.17, 32.68], [-2.33, 3.13, 32.72], [-0.25, 7.19, 32.07], [0.85, 9.21, 30.5], [2.96, 9.2, 29.79], [5.7, 7.2, 29.98], [0.11, 7.17, 29.89], [2.19, 7.19, 29.13], [3.32, 9.21, 27.54], [-3.25, 3.15, 26.65], [-0.46, 1.06, 27.07], [2.59, 7.16, 26.97], [4.58, 7.15, 26.01]], "relaxed_positions_A": [[-4.31, 5.62, 7.57], [-2.15, 10.49, 6.84], [-2.15, 9.14, 9.1], [-4.31, 7.61, 9.21], [4.3, 6.07, 11.35], [-2.15, 10.63, 11.31], [-2.15, 9.13, 13.48], [-4.3, 7.61, 13.48], [-4.3, 6.09, 15.63], [-2.15, 10.65, 15.63], [-2.15, 9.13, 17.78], [-4.3, 7.61, 17.78], [-4.31, 6.19, 20.03], [6.45, 4.57, 19.92], [-2.22, 9.11, 22.06], [-4.33, 7.55, 22.34], [-4.29, 5.46, 24.14], [6.49, 4.67, 24.1], [-0.01, 11.7, 7.57], [2.15, 4.4, 6.84], [2.15, 3.06, 9.1], [-0.0, 1.53, 9.21], [0.0, 6.07, 11.35], [2.15, 4.55, 11.31], [2.15, 3.04, 13.48], [0.0, 1.52, 13.48], [0.0, 0.0, 15.63], [2.15, 4.56, 15.63], [2.15, 3.04, 17.78], [0.0, 1.52, 17.78], [0.01, 0.01, 19.96], [2.17, 4.54, 19.96], [2.18, 3.11, 22.19], [0.09, 1.52, 22.13], [-0.06, 0.2, 24.47], [2.15, 4.79, 24.33], [-0.01, 5.62, 7.57], [2.15, 10.49, 6.84], [2.15, 9.14, 9.1], [-0.0, 7.61, 9.21], [0.0, 12.16, 11.35], [2.15, 10.63, 11.31], [2.15, 9.13, 13.48], [0.0, 7.61, 13.48], [0.0, 6.09, 15.63], [2.15, 10.65, 15.63], [2.15, 9.13, 17.78], [0.0, 7.61, 17.78], [0.01, 6.04, 19.89], [-6.44, 4.61, 19.87], [2.07, 9.08, 21.89], [-0.07, 7.6, 22.0], [-0.1, 6.27, 24.27], [1.93, 10.48, 24.11], [4.3, 5.62, 7.57], [-2.15, 4.4, 6.84], [-2.15, 3.06, 9.1], [4.3, 7.61, 9.21], [-4.3, 6.07, 11.35], [-2.15, 4.55, 11.31], [-2.15, 3.04, 13.48], [4.3, 7.61, 13.48], [4.3, 6.09, 15.63], [-2.15, 4.56, 15.63], [-2.15, 3.04, 17.78], [4.3, 7.61, 17.78], [4.3, 6.07, 19.92], [-2.18, 4.62, 19.85], [-2.05, 2.97, 21.84], [4.3, 7.69, 22.0], [4.43, 6.3, 24.18], [-1.97, 4.34, 24.02], [-3.89, 5.15, 36.54], [-1.87, 5.15, 35.71], [1.14, 11.23, 35.71], [-4.67, 7.19, 35.91], [-2.63, 7.18, 35.15], [-1.6, 5.15, 33.59], [0.51, 1.1, 32.91], [-5.16, 5.13, 32.86], [-2.37, 7.18, 32.9], [-0.29, 11.24, 32.25], [0.84, 1.08, 30.69], [-5.68, 7.16, 29.96], [-2.8, 5.15, 29.96], [0.02, 11.25, 30.04], [-6.5, 5.1, 29.25], [-5.43, 7.16, 27.74], [-3.3, 7.17, 27.12], [-0.65, 5.12, 27.45], [-6.17, 5.17, 27.05], [-4.1, 5.3, 26.22], [-3.89, 9.21, 36.54], [-1.87, 9.21, 35.71], [1.14, 3.12, 35.71], [3.94, 5.16, 35.91], [5.97, 5.15, 35.15], [-1.6, 9.21, 33.59], [0.51, 5.15, 32.91], [3.44, 3.1, 32.86], [6.23, 5.15, 32.9], [-0.29, 3.12, 32.25], [0.89, 5.16, 30.72], [2.97, 5.16, 29.95], [-2.85, 9.18, 30.06], [0.06, 3.13, 30.04], [2.16, 3.13, 29.29], [3.34, 5.15, 27.73], [5.42, 5.05, 26.98], [-0.38, 8.07, 26.39], [2.5, 3.13, 27.08], [-3.99, 9.15, 26.51], [4.71, 7.18, 36.54], [6.73, 7.18, 35.71], [1.14, 7.17, 35.71], [3.94, 9.22, 35.91], [-2.63, 3.12, 35.15], [-1.6, 1.09, 33.59], [0.51, 9.21, 32.91], [3.44, 7.16, 32.86], [-2.37, 3.12, 32.9], [-0.29, 7.18, 32.25], [0.85, 9.21, 30.65], [2.96, 9.19, 29.89], [5.71, 7.18, 30.06], [0.07, 7.16, 30.04], [2.16, 7.18, 29.22], [3.33, 9.19, 27.61], [-3.24, 3.13, 26.67], [-0.42, 1.05, 27.1], [2.57, 7.13, 27.03], [4.6, 7.12, 26.02]], "largest_force_eV_per_A": 0.006}, "notes_on_the_results": {"warnings": ["The joined cell has rearranged, moving an atom of Bi in Gd₂BiO₂ by 1.3 Å, and another search could end elsewhere."]}, "run_times": ["structure search with the learned potential PET-MAD and D3 (132 atoms): 162 s on 16 vCPUs (Intel Xeon).", "r²SCAN+rVV10 potentials and edges of a bulk crystal in our DFT code (2 atoms): 4 s on 16 vCPUs (AMD EPYC).", "HSE06 band edges of a bulk crystal in our DFT code (2 atoms): 26 s on 16 vCPUs (Intel Xeon).", "r²SCAN+rVV10 relaxation of a slab in our DFT code, 3 runs (60 to 132 atoms): 375 to 4,259 s each on 16 vCPUs (AMD EPYC, Intel Xeon).", "r²SCAN+rVV10 single point of a slab in our DFT code (132 atoms): 553 s on 60 vCPUs (AMD EPYC).", "r²SCAN+rVV10 relaxation of a slab in our DFT code (72 atoms): 42 s on 16 vCPUs (AMD EPYC).", "r²SCAN+rVV10 single point of a slab in our DFT code (72 atoms): 114 s on 16 vCPUs (AMD EPYC).", "r²SCAN+rVV10 single point of a slab in our DFT code (60 atoms): 172 s on 16 vCPUs (AMD EPYC)."]}